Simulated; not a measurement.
{"series": "Adsorption of trimethylsilyl compounds, Me3SiX, on β-Si₃N₄(0001) with 6.0 F and 6.0 NH per nm², beyond DFT", "what_changes": "the group X", "about": "These values are gathered from the members' own records, and the series may have further members that aren't given here. A pair of members is compared in the methods that have both. The methods disagree on it if two put it in opposite orders, each by more than any stated margin, and it's otherwise too close to tell if one is within that margin. Signs are counted likewise. A percentage is null where the mean size is within the margin. Agreement between methods doesn't show that they're right.", "quantities": [{"quantity": "adsorption energy, in eV", "methods_and_checks": ["Plane-wave PAW DFT, with one adsorbate in a periodic slab's cell. A learned potential proposed the poses, r²SCAN+rVV10 relaxed the best, and the other functionals took its lowest structure, which they relaxed again on metals and left as it was elsewhere, so another form may be lower in them. Each value is for the lowest structure found in which the adsorbate stays whole, counted from the clean slab and the free adsorbate, and is negative for binding. A member that reacted in every start, or in effect in its lowest structure, is missing. Reactions weren't searched for and no barrier was calculated, so a member with no remark on a lower product may be only metastable too. Members can also differ in their cell, as each one's coverage shows, and unlike surfaces in their slab's thickness and in how fully they're ended. The methods beyond DFT are single points on r²SCAN+rVV10's structures. The RPA takes the whole slab and PBEsol's orbitals, and rSE adds renormalised single excitations. A CCSD(T)-corrected value is RPA+rSE's on the slab, or failing that r²SCAN+rVV10's, plus CCSD(T)'s difference from it on a capped cluster."], "members": [{"member": "SiMe3Cl", "note": "0.7 per nm²; no bond to the surface; in r²SCAN+rVV10 its class is unchecked against measurements; in CCSD(T) its class is unchecked against measurements", "CCSD(T)-corrected": -0.39, "RPA+rSE": -0.42, "RPA": -0.32, "r²SCAN+rVV10": -0.46, "rev-vdW-DF2": -0.39, "RPBE-D3": -0.42, "HSE06-D3": -0.51, "ωB97M-V": -0.49}, {"member": "SiMe3(OMe)", "note": "0.7 per nm²; hydrogen-bonded; in r²SCAN+rVV10 its class is unchecked against measurements; in CCSD(T) its class is unchecked against measurements", "CCSD(T)-corrected": -0.42, "RPA+rSE": -0.46, "RPA": -0.32, "r²SCAN+rVV10": -0.52, "rev-vdW-DF2": -0.43, "RPBE-D3": -0.44, "HSE06-D3": -0.55, "ωB97M-V": -0.55}, {"member": "SiMe3(NMe2)", "note": "0.7 per nm²; no bond to the surface; in r²SCAN+rVV10 its class is unchecked against measurements; in CCSD(T) its class is unchecked against measurements", "CCSD(T)-corrected": -0.43, "RPA+rSE": -0.47, "RPA": -0.34, "r²SCAN+rVV10": -0.52, "rev-vdW-DF2": -0.44, "RPBE-D3": -0.49, "HSE06-D3": -0.57, "ωB97M-V": -0.57}], "agreement": {"margin": 0.05, "all methods": {"on_each_member's_sign": {"agree": 3, "disagree": 0}, "on_each_pair's_order": {"agree": 0, "disagree": 0, "too_close_to_tell": 3}}, "RPA+rSE against CCSD(T)-corrected": {"on_each_member's_sign": {"agree": 3, "disagree": 0}, "on_each_pair's_order": {"agree": 0, "disagree": 0, "too_close_to_tell": 3}, "mean_difference": -0.0367, "mean_absolute_difference_as_percent_of_the_mean_size": 8.9, "mean_absolute_difference_in_changes_between_members_as_percent_of_their_mean_size": null}, "RPA against CCSD(T)-corrected": {"on_each_member's_sign": {"agree": 3, "disagree": 0}, "on_each_pair's_order": {"agree": 0, "disagree": 0, "too_close_to_tell": 3}, "mean_difference": 0.0867, "mean_absolute_difference_as_percent_of_the_mean_size": 21.0, "mean_absolute_difference_in_changes_between_members_as_percent_of_their_mean_size": null}, "r²SCAN+rVV10 against CCSD(T)-corrected": {"on_each_member's_sign": {"agree": 3, "disagree": 0}, "on_each_pair's_order": {"agree": 0, "disagree": 0, "too_close_to_tell": 3}, "mean_difference": -0.0867, "mean_absolute_difference_as_percent_of_the_mean_size": 21.0, "mean_absolute_difference_in_changes_between_members_as_percent_of_their_mean_size": null}, "rev-vdW-DF2 against CCSD(T)-corrected": {"on_each_member's_sign": {"agree": 3, "disagree": 0}, "on_each_pair's_order": {"agree": 0, "disagree": 0, "too_close_to_tell": 3}, "mean_difference": -0.00667, "mean_absolute_difference_as_percent_of_the_mean_size": 1.6, "mean_absolute_difference_in_changes_between_members_as_percent_of_their_mean_size": null}, "RPBE-D3 against CCSD(T)-corrected": {"on_each_member's_sign": {"agree": 3, "disagree": 0}, "on_each_pair's_order": {"agree": 0, "disagree": 0, "too_close_to_tell": 3}, "mean_difference": -0.0367, "mean_absolute_difference_as_percent_of_the_mean_size": 8.9, "mean_absolute_difference_in_changes_between_members_as_percent_of_their_mean_size": null}, "HSE06-D3 against CCSD(T)-corrected": {"on_each_member's_sign": {"agree": 3, "disagree": 0}, "on_each_pair's_order": {"agree": 0, "disagree": 0, "too_close_to_tell": 3}, "mean_difference": -0.13, "mean_absolute_difference_as_percent_of_the_mean_size": 31.5, "mean_absolute_difference_in_changes_between_members_as_percent_of_their_mean_size": null}, "ωB97M-V against CCSD(T)-corrected": {"on_each_member's_sign": {"agree": 3, "disagree": 0}, "on_each_pair's_order": {"agree": 0, "disagree": 0, "too_close_to_tell": 3}, "mean_difference": -0.123, "mean_absolute_difference_as_percent_of_the_mean_size": 29.8, "mean_absolute_difference_in_changes_between_members_as_percent_of_their_mean_size": null}}}]}